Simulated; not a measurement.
{"property": "how strain changes a point defect's energies", "host": "4H-SiC", "formula": "SiC", "defect": "an interstitial C paired with an interstitial N", "symbol": "C_i–N_i", "method": "Plane-wave PAW DFT, in a supercell of 160 sites with one k-point away from Γ, Gaussian smearing of 0.01 eV and no symmetry, at 0 K and without vibrations, dispersion or spin–orbit coupling. Each charge starts from its own lowest site, structure and spin, which a search of many sites, rebonded shapes and random moves had found in r²SCAN and HSE06, without strain and with an older build. HSE06 relaxed the atoms to 0.005 eV/Å without strain, and to 0.01 at each strain of the series. DD-r²SCAN and r²SCAN each moved the atoms again, without strain. Each method has its own lattice and elastic constants, and its cutoff's middle is 510 eV in HSE06, 570 eV in DD-r²SCAN and 570 eV in r²SCAN. DD-r²SCAN is a dielectric-dependent global hybrid on r²SCAN, whose 15.1% of exact exchange is the inverse of r²SCAN's optical permittivity. G₀W₀ gives only the slope of the host's gap, on r²SCAN's orbitals and lattice and among 6×6×2 k-points. Each relaxed cell was searched for lower electronic states. A strained one starts from the unstrained structure and magnetic order, so another form may come lower under strain. Dipoles come from the stress less the perfect supercell's, averaged over the defect's own symmetry. Charged formation energies have Kumagai and Oba's correction, with r²SCAN's static permittivity and its slope in the strain. Their dipoles take the band edge's own slope, in place of the program's estimated offset.", "known_error": "Against measurements, and as a share of their mean size, HSE06 missed the volumes of 12 dopants in Si, Ge, GaAs and diamond by 20% on average, the pressure shifts of 16 levels in Si, Ge, GaAs and InP by 19%, and the traceless dipoles of 6 defects in Si and diamond by 26%, with every clear sign right. Most of those levels' shifts are largely the band's own. No other host was checked, and so no oxide or nitride.", "definitions": "Strain and stress are positive in tension. The conventional cell's a lies along x and its b in the plane of x and y, and tensors are listed as xx, yy, zz, yz, xz and xy. The elastic dipole is minus the formation energy's slope in the strain, with the atoms' chemical potentials fixed. The relaxation volume is that energy's slope in the pressure, where 1 Å³ is 6.24 meV/GPa. It's the crystal's change of volume at a fixed number of sites. An atom's listed neighbours are only its nearest, and may leave out bonds that are over about a tenth longer. A charged defect's values depend on where its electrons go, and have the Fermi level tied to the valence band's top unless they name the conduction band. Where a strain splits either edge, dipoles and slopes take its mean, while the series takes the highest valence state and the lowest conduction one. Under biaxial strain the crystal is a film on the named plane with a free face, and under uniaxial stress a bar along the named direction with free sides, both by linear elasticity. Slopes are for the printed orientation under each equivalent plane or direction. The series takes at each sign the one that lowers the energy most, as if the defect could turn. Each charge is oriented and turned by itself, so the difference of two charges' printed slopes needn't be a level's. The values hold only for the printed form and its copies under the host's symmetry. Any form on an unlike site or along an unlike bond (basal instead of along c, or the reverse) wasn't strained, though it can lie close in energy and have slopes of the other sign.", "notes": [], "host_crystal": {"space_group": "P6_3mc", "a_b_c_Å": {"HSE06": [3.073, 3.073, 10.056], "DD-r²SCAN": [3.069, 3.069, 10.048], "r²SCAN": [3.078, 3.078, 10.077]}, "volume_per_atom_Å3": {"HSE06": 10.28, "DD-r²SCAN": 10.25, "r²SCAN": 10.33}, "bulk_modulus_GPa": {"HSE06": 232, "DD-r²SCAN": 235, "r²SCAN": 227}, "elastic_constants_in_HSE06_GPa": {"C11": 528, "C12": 115, "C13": 57, "C33": 577, "C44": 171, "C66": 207}, "band_gap_eV": {"HSE06": 3.15, "DD-r²SCAN": 3.51, "r²SCAN": 2.61}, "gap_under_pressure_meV_per_GPa": {"HSE06": 2.3, "DD-r²SCAN": 3.0, "r²SCAN": 2.3, "G₀W₀": 4.4}, "dipole_to_add_per_unit_charge_for_the_conduction_band_in_HSE06_eV": [-2.6, -2.6, 6.8, 0.0, 0.0, 0.0]}, "states": [{"charge": 1, "net_spin_μB": 0, "structure_in_HSE06": {"point_group_within_0.1_Å": "m", "in_words": "One N has 1 C at 1.42 Å and 3 Si at 1.82 to 1.88 Å, and lies 0.64 Å from a site of C, which in the perfect crystal has 4 neighbours at a mean 1.88 Å. One Si has 3 C at 1.71 to 1.79 Å and 1 N at 1.88 Å, and lies 0.72 Å from a site of Si, which in the perfect crystal has 4 neighbours at a mean 1.89 Å. One C lies between the sites, with 2 C at 1.34 to 1.42 Å and 1 Si at 1.71 Å. In all, the count of empty sites is 0, and that of guests and atoms off their own sites 4. The host's other largest moves are Si by 0.38 Å and C by 0.35 Å.", "nearest_atoms_Å": ["Si 0.70 0.41 -0.95", "C -0.76 -0.44 -0.65", "C -0.57 -0.33 0.67", "N 0.63 0.37 0.93", "C -1.76 -1.01 -1.49", "Si -1.77 -1.02 1.76", "C 1.87 -0.82 -1.54", "C 0.22 2.03 -1.54", "Si 1.81 -0.80 1.69", "Si 0.21 1.97 1.68"]}, "Bader_charges_and_volumes_in_HSE06": "N -2.06 e and 11.4 Å³; Si +2.96 e and 3.7 Å³; C -0.87 e and 9.1 Å³; the perfect host's C -2.86 e and 16.3 Å³; the perfect host's Si +2.86 e and 4.3 Å³", "elastic_dipole_eV": {"HSE06": [49.2, 25.4, 5.7, -1.8, -3.1, 20.6], "DD-r²SCAN": [50.4, 25.9, 5.5, -1.8, -3.2, 21.2], "r²SCAN": [49.6, 25.6, 5.6, -1.8, -3.1, 20.8]}, "relaxation_volume_Å3": {"HSE06": 18.4, "DD-r²SCAN": 18.5, "r²SCAN": 18.9}, "relaxation_volume_with_the_Fermi_level_at_the_conduction_band_Å3": {"HSE06": 18.8, "DD-r²SCAN": 19.0, "r²SCAN": 19.3}, "slopes_of_the_formation_energy": {"meV_per_%_of_biaxial_strain": {"(0 0 1)": {"HSE06": -735, "DD-r²SCAN": -753, "r²SCAN": -742}}, "meV_per_%_of_strain_under_uniaxial_stress": {"[1 0 0], [1 1 0]": {"HSE06": -435, "DD-r²SCAN": -448, "r²SCAN": -441}, "[0 1 0]": {"HSE06": -4, "DD-r²SCAN": -5, "r²SCAN": -9}}}}, {"charge": -1, "net_spin_μB": 0, "structure_in_HSE06": {"point_group_within_0.1_Å": "1", "in_words": "One N has 1 C at 1.44 Å and 2 Si at 1.65 to 1.71 Å, and lies 0.82 Å from a site of C, which in the perfect crystal has 4 neighbours at a mean 1.88 Å. One C has 1 N at 1.44 Å, 1 C at 1.55 Å and 2 Si at 1.81 to 1.82 Å, and lies 0.67 Å from a site of C, which in the perfect crystal has 4 neighbours at a mean 1.88 Å. One Si has 1 N at 1.71 Å and 3 C at 1.72 to 1.83 Å, and lies 0.57 Å from a site of Si, which in the perfect crystal has 4 neighbours at a mean 1.89 Å. In all, the count of empty sites is 0, and that of guests and atoms off their own sites 4. The host's other largest moves are C by 0.34 Å and Si by 0.32 Å.", "nearest_atoms_Å": ["Si -0.57 -0.83 0.65", "C 0.53 0.76 -0.48", "N -0.62 0.86 0.38", "C 0.67 -0.78 -0.54", "C 1.80 -1.76 -0.29", "Si -1.87 1.92 0.56", "C -1.86 -1.81 -0.15", "Si 1.70 1.83 0.38", "Si 0.08 0.92 -2.24", "C -0.13 -0.90 2.43"]}, "Bader_charges_and_volumes_in_HSE06": "N -2.02 e and 11.3 Å³; C -1.05 e and 9.6 Å³; Si +2.98 e and 3.6 Å³", "elastic_dipole_eV": {"HSE06": [46.0, 13.1, 25.4, 1.1, -13.9, 2.7], "DD-r²SCAN": [47.5, 13.3, 25.8, 1.2, -14.2, 2.6], "r²SCAN": [46.4, 12.9, 25.2, 1.2, -13.9, 2.5]}, "relaxation_volume_Å3": {"HSE06": 19.4, "DD-r²SCAN": 19.7, "r²SCAN": 19.9}, "relaxation_volume_with_the_Fermi_level_at_the_conduction_band_Å3": {"HSE06": 19.0, "DD-r²SCAN": 19.2, "r²SCAN": 19.5}, "slopes_of_the_formation_energy": {"meV_per_%_of_biaxial_strain": {"(0 0 1)": {"HSE06": -540, "DD-r²SCAN": -561, "r²SCAN": -549}}, "meV_per_%_of_strain_under_uniaxial_stress": {"[1 0 0]": {"HSE06": -412, "DD-r²SCAN": -429, "r²SCAN": -421}, "[1 1 0]": {"HSE06": -142, "DD-r²SCAN": -148, "r²SCAN": -145}, "[0 1 0]": {"HSE06": -86, "DD-r²SCAN": -94, "r²SCAN": -93}}}}], "levels": [{"transition": "(+1/-1)", "above_the_valence_band_eV": {"HSE06": 2.64, "DD-r²SCAN": 2.77, "r²SCAN": 2.22}, "growth_of_its_distance_from_the_valence_band_meV_per_GPa": {"HSE06": 3, "DD-r²SCAN": 4, "r²SCAN": 3}, "growth_of_its_distance_from_the_conduction_band_meV_per_GPa": {"HSE06": -1, "DD-r²SCAN": -1, "r²SCAN": -1}}], "agreement_of_the_methods": "Each of the defect's volumes and slopes has 3 methods. Of the 11 that aren't close to zero, they agree on every sign, and their range is a median 3% of the largest size. They agree on the order of the charges' volumes.", "series_in_HSE06": {"hydrostatic_pressure": {"volume_change_%": [-1.5, 0.0, 1.5], "pressure_GPa": [3.6, 0.0, -3.38], "band_gap_eV": [3.153, 3.146, 3.138], "charge_+1": {"change_in_formation_energy_meV": [407, 0, -393], "the_same_at_the_conduction_band_meV": [414, 0, -401], "mean_distance_from_N_to_its_1_nearest_C_Å": [1.416, 1.42, 1.424], "mean_distance_from_C_to_its_2_nearest_C_Å": [1.376, 1.379, 1.382]}, "charge_-1": {"change_in_formation_energy_meV": [428, 0, -416], "mean_distance_from_N_to_its_1_nearest_C_Å": [1.435, 1.438, 1.441], "mean_distance_from_C_to_its_1_nearest_N_Å": [1.435, 1.438, 1.441]}, "(+1/-1)_above_the_valence_band_eV": [2.646, 2.635, 2.624]}, "biaxial_strain_on_(0 0 1)": {"strain_%": [-2.0, -1.0, 0.0, 1.0, 2.0], "stress_GPa": [-13.7, -6.58, 0.0, 6.06, 11.62], "volume_change_per_unit_strain": 1.8, "band_gap_eV": [2.986, 3.073, 3.146, 3.145, 3.042], "rise_of_the_valence_top_beyond_its_mean_slope_meV": [13, 3, 0, 64, 161], "charge_+1": {"change_in_formation_energy_meV": [1524, 748, 0, -661, -1265], "the_same_at_the_conduction_band_meV": [1364, 675, 0, -662, -1369], "mean_distance_from_N_to_its_1_nearest_C_Å": [1.406, 1.413, 1.42, 1.427, 1.433], "mean_distance_from_C_to_its_2_nearest_C_Å": [1.373, 1.376, 1.379, 1.382, 1.385]}, "charge_-1": {"change_in_formation_energy_meV": [1087, 543, 0, -596, -1209], "mean_distance_from_N_to_its_1_nearest_C_Å": [1.434, 1.436, 1.438, 1.442, 1.446], "mean_distance_from_C_to_its_1_nearest_N_Å": [1.434, 1.436, 1.438, 1.442, 1.446]}, "(+1/-1)_above_the_valence_band_eV": [2.417, 2.532, 2.635, 2.668, 2.663]}, "uniaxial_stress_along_[1 0 0]_unless_another_is_named": {"strain_%": [-1.0, 0.0, 1.0], "stress_GPa": [-5.12, 0.0, 4.87], "volume_change_per_unit_strain": 0.71, "band_gap_eV": [3.04, 3.146, 3.069], "rise_of_the_valence_top_beyond_its_mean_slope_meV": [55, 0, 50], "charge_+1": {"direction": ["[0 1 0]", null, "[1 0 0]"], "change_in_formation_energy_meV": [56, 0, -383], "the_same_at_the_conduction_band_meV": [-51, 0, -460], "mean_distance_from_N_to_its_1_nearest_C_Å": [1.419, 1.42, 1.423], "mean_distance_from_C_to_its_2_nearest_C_Å": [1.379, 1.379, 1.381]}, "charge_-1": {"direction": ["[0 1 0]", null, "[1 0 0]"], "change_in_formation_energy_meV": [33, 0, -461], "mean_distance_from_N_to_its_1_nearest_C_Å": [1.435, 1.438, 1.44], "mean_distance_from_C_to_its_1_nearest_N_Å": [1.435, 1.438, 1.44]}, "(+1/-1)_above_the_valence_band_eV": [2.624, 2.635, 2.596]}}, "run_times": ["HSE06 relaxation and search for lower states of the perfect supercell, in the DFT code (160 atoms): 21 s on one H100.", "HSE06 relaxation and search for lower states, in the DFT code, 2 runs (162 atoms): 26 to 33 s each on one H100.", "HSE06 relaxations and searches for lower states under strain of the perfect supercell, in the DFT code, 4 runs (160 atoms): 33 to 60 s each on one H200.", "HSE06 relaxations and searches for lower states under strain, in the DFT code, 2 runs (162 atoms): 124 to 132 s each on one H100.", "DD-r²SCAN relaxation and search for lower states of the perfect supercell, in the DFT code (160 atoms): 26 s on one H100.", "DD-r²SCAN relaxation and search for lower states, in the DFT code, 2 runs (162 atoms): 28 to 30 s each on one H100.", "r²SCAN relaxation and search for lower states of the perfect supercell, in the DFT code (160 atoms): 89 s on 8 vCPUs (AMD EPYC).", "r²SCAN relaxation and search for lower states, in the DFT code, 2 runs (162 atoms): 100 to 109 s each on 8 vCPUs (AMD EPYC 9755)."]}